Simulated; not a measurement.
{"formula": "La4AuAl12", "space_group": "Im-3m", "property": "orbital make-up of the electronic states", "method": {"name": "r²SCAN, with Löwdin's projections of the states", "program": "our DFT code", "known_error": "In our tests on 61 crystals, our DFT code and VASP agreed within 0.05 eV on a centre and 1 point on a share nine times in ten, but another choice of orbitals often changes a share by 10 to 60% of itself, and typically moves a centre by 0.1 eV, or by 0.3 for an early metal's d and 0.7 for a metal's p."}, "notes": ["Our DFT code projects the states on free atoms' orbitals, made orthogonal by Löwdin's method, and our own script averages over energy, so counts and shares are approximate.", "A shell's centre is the mean energy of the middle 80% of its filled states, over all its element's atoms, and its marks are the means around their 10% and 90% points. Its count includes its share of the bonds, so a formally empty shell has one too.", "Energies are from the Fermi level, and states are counted down to −12 eV, or −17 for La 5d and Al 3p. A shell may have gaps between its marks, so its centre is a mean and needn't be a level. Weight in a distant band can pull a mark far out, and the centre too.", "Densities of states are of both spins, and are converged to about 5%, except beside narrow peaks and in dips. Those at the Fermi level are averaged over about 0.1 eV, so beside a steep edge they take in its tail.", "The rest of the states lies in shells that aren't named, such as most elements' outer s, or in no orbital, as between the atoms. Most metals' empty p shells aren't projected on, so their neighbours' counts and shares take in part of that weight.", "The d shell of La is wide enough to take in part of the neighbours' states, so its weight in the filled states and at the Fermi level can be too high.", "The f shell of La is empty in the free atom, so its count is mixed in from other states, and its weight in the filled states and at the Fermi level depends much on the projection.", "These states are calculated without spin–orbit coupling, which would split Au 5d."], "structure": {"cell": {"a": 8.962}, "sites": [["La", "8c", 0.25, 0.25, 0.25], ["Au", "2a", 0, 0, 0], ["Al", "12d", 0.25, 0, 0.5], ["Al", "12e", 0.3043, 0, 0]], "relaxed_in": "r²SCAN", "starting_structure": "a guess, made by putting other elements into a known structure and scaling its cell"}, "values": {"filled_shells": {"La 5d": {"electrons_per_atom": 2.7, "centre_eV": -2.37, "lower_mark_eV": -5.7, "upper_mark_eV": -0.6}, "La 4f": {"electrons_per_atom": 0.1, "centre_eV": -1.44, "lower_mark_eV": -4.3, "upper_mark_eV": -0.2}, "Au 5d": {"electrons_per_atom": 9.5, "centre_eV": -5.55, "lower_mark_eV": -6.2, "upper_mark_eV": -4.6}, "Al 3p": {"electrons_per_atom": 2.0, "centre_eV": -3.13, "lower_mark_eV": -8.9, "upper_mark_eV": -0.8}}, "states_at_the_fermi_level_per_eV_per_atom": 0.39, "mean_states_per_eV_per_atom_in_ranges_from_the_fermi_level": {"−1.5 to 0 eV": 0.45, "−0.3 to 0 eV": 0.26, "0 to 0.3 eV": 0.42, "0 to 1.5 eV": 0.49}, "shares_at_the_fermi_level_percent": {"Al 3p": 42, "La 5d": 33, "La 4f": 7, "Au 5d": 1, "the rest": 17}, "states_at_the_fermi_level_per_eV_per_atom_of_its_element": {"La 5d": 0.54, "La 4f": 0.12, "Au 5d": 0.09, "Al 3p": 0.23}}, "ground_state": {"method": "r²SCAN", "program": "our DFT code", "energy_above_hull_meV_per_atom": 93, "magnetic_order": "none"}, "notes_on_the_results": {"notes": ["Within 1.5 eV of the Fermi level the density of states, per eV and atom and averaged over about 0.1 eV, is highest (0.74) at −1.20 eV. It stays above half of that from −2.88 to −0.73 eV, which reaches beyond those 1.5 eV. Within 1.5 eV of the Fermi level it is lowest (0.23) at −0.25 eV."]}, "run_times": {"this_property": ["Our DFT code, r²SCAN single point with density of states (17 atoms, 6×6×6 k-mesh, 11×11×11 k-mesh for the density of states): 14 s on 16 vCPUs (AMD EPYC)."]}}